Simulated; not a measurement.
{"material": "Fm-3m La(111) on P6₃mc AlN(10-10)", "family": "metals on semiconductors and insulators", "design": {"substrate": "AlN", "film": "La Fm-3m", "fit": 1}, "method": "One abrupt interface between two stoichiometric slabs in vacuum, at 0 K, with the film strained to the substrate. Indices are on the axes of each space group's standard setting. Each crystal was relaxed beforehand in r²SCAN+rVV10 in VASP. The learned potential PET-MAD ranked its faces and endings, and with D3 chose the arrangement, and but for magnetic metals and some other magnets set the film's thinning and inner displacements and each slab's far face, which DFT holds as they are. r²SCAN+rVV10 in our DFT code (PAW, 480 eV, dipole correction) relaxed up to 6 Å on each side of the interface, and the same atoms of each slab alone, for up to three pairs of endings. The values are those of the pair with the highest work of separation less the cost of its two cuts, which is the potential's less what the bare slabs gain in DFT. Band edges are those of the unstrained bulk crystals in HSE06, plus any spin–orbit shift from r²SCAN in VASP, lined up by the atoms' potentials in each slab's middle, and followed to the interface along any field there.", "check_against_measurements": {"summary": "The barriers were compared with published measurements on 249 pairs, whatever face was measured and with a pair's two barriers related by its measured gap, and were 0.45 eV off for electrons and 0.53 for holes (root mean square), with the largest misses on wide gaps. Their differences between two substrates under one metal beat predicting none, though for electrons only narrowly without the gaps of over 5 eV, but those between two metals on one substrate didn't: they were 0.44 eV off against 0.38, though 70% of those measured at 0.2 eV or more had the right sign. The works were compared with those of 62 pairs, mostly from liquid drops on ceramics or glass and then raised by 28% (the median by which the solid metals' calculated surface energies exceed their liquids' measured surface tensions), and were 0.76 J/m² too high on average, most of all on nitrides, SiC and diamond, and their differences were worse than predicting none (1.04 against 0.54 J/m²). The dipole is unchecked. Where two metals' barriers were calculated to differ by 0.65 eV or more, the measured difference was typically a third of that, so a ranking of metals is the calculation's, and may not hold in real contacts. The 25 electron barriers that were calculated at 0.6 eV or less, with 1.5 eV or more for holes, were 0.5 eV too low on average. About a fifth of the library was added after this comparison: most of its magnets, ordered alloys and semimetals, every crystal of over 24 atoms, and those with Pr, Nd or a noble gas. Eleven electron barriers with those metals, seven of them Cr's, were then 0.77 eV off, or 0.43 without Cr on BN, which was 2.2 eV too low. Three more were stopped unfinished.", "properties": {"electron barrier": {"bar": "missed, with an error in a change of substrate of 0.63 eV, against a bar of 0.40 and 1.31 for predicting no change", "least_change_taken_as_resolved": "0.65 eV"}, "hole barrier": {"bar": "missed, with an error in a change of substrate of 0.80 eV, against a bar of 0.40 and 1.71 for predicting no change", "least_change_taken_as_resolved": "0.8 eV"}}, "failed": {"a barrier's change between two metals on one substrate": "an error of 0.44 eV, against a bar of 0.40 and 0.38 for predicting no change", "work of separation": "an error in a change of 1.04 J/m², against a bar of 0.45 and 0.54 for predicting no change"}}, "known_limit": "Against measurements of liquid metals on crystals with a gap, this method's works of separation did worse than predicting no change. They are those of ideal, clean faces, and can be many times the measured ones, above all on diamond, SiC and nitrides.", "warnings": ["Nothing tests how far the two crystals would react in time, or whether this interface could be grown. Other faces, endings or oxygen contents can give very different values."], "caution": "Some of these results are doubtful; see the notes after them.", "substrate": {"formula": "AlN", "space_group": "P6_3mc", "lattice_lengths_A": [3.102, 3.102, 4.972], "face": "(10-10)", "cells_in_the_ending": 1, "outer_planes_before_relaxing": "AlN, AlN at 0.9 Å, AlN at 2.7 Å", "on_the_relaxed_bare_face": "each element's outermost atom lies at a depth of 0.0 Å for N and 0.2 Å for Al", "hse06_gap_eV": 5.64, "r2scan_rvv10_gap_without_spin_orbit_coupling_eV": 4.88, "spin_orbit_coupling_included": false, "bare_ionisation_energy_eV": 6.85, "bare_electron_affinity_eV": 1.21}, "film": {"formula": "La", "space_group": "Fm-3m", "lattice_lengths_A": [5.255, 5.255, 5.255], "face": "(111)", "cells_in_the_ending": 1, "outer_planes_before_relaxing": "La, La at 3.0 Å", "note": "The lattice lengths are the unstrained crystal's, and the bare levels the strained film's.", "bare_work_function_eV": 3.39}, "fit": "8 cells of La(111) on 6 of AlN(10-10), with [1-21] along [1-210], in 92.5 Å² and 200 atoms; the film is strained by +0.4% and −3.6% in the plane and +2.1% along its normal", "values": {"electron_barrier_eV": 2.26, "hole_barrier_eV": 3.38, "work_of_separation_J_per_m2": 2.51, "shortest_distance_across_A": 2.59, "interface_dipole_eV": -0.08}, "standard_errors": {}, "definitions": {"electron_barrier_eV": "The substrate's conduction edge less the Fermi level.", "hole_barrier_eV": "The Fermi level less the substrate's valence edge.", "work_of_separation_J_per_m2": "The energy to part the interface into two relaxed slabs, with the film still strained.", "shortest_distance_across_A": "The shortest distance between an atom of the substrate and one of the film.", "interface_dipole_eV": "How far joining raises the film's levels against the substrate's, from where a common vacuum level puts them."}, "search": ["the learned potential PET-MAD, with D3's dispersion, relaxed 32 placings, and has a work of separation of 2.40 J/m² for this one", "AlN ends, before relaxing and in one cell of its face, in AlN, AlN at 0.9 Å, AlN at 2.7 Å"], "other_endings": [], "bonding": "shortest distance across 2.59 Å (La–N, the film's atom first); contacts within 1.17 times their covalent radii and 0.7 Å of both atoms' shortest: La–N 16.2 per nm² at 2.59–3.22 Å, La–Al 23.8 per nm² at 2.97–3.47 Å", "structure": {"cell_A": [[6.203, 0.0, 0.0], [0.0, 14.915, 0.0], [0.0, 0.0, 43.2]], "symbols": "Al N Al N Al N Al N Al N Al N Al N Al N Al N Al N Al N Al N Al N Al N Al N Al N Al N Al N Al N Al N Al N Al N Al N Al N Al N Al N Al N Al N Al N Al N Al N Al N Al N Al N Al N Al N Al N Al N Al N Al N Al N Al N Al N Al N Al N Al N Al N Al N Al N Al N Al N Al N Al N Al N Al N Al N Al N Al N Al N Al N Al N Al N Al N Al N Al N Al N Al N Al N Al N Al N Al N Al N Al N Al N Al N Al N Al N Al N Al N Al N Al N Al N Al N Al N La La La La La La La La La La La La La La La La La La La La La La La La La La La La La La La La", "substrate_atoms": 168, "positions_from_the_learned_potential_A": [[3.1, 4.84, 7.67], [3.1, 3.09, 7.47], [1.55, 2.5, 8.24], [1.55, 0.6, 8.3], [1.55, 4.95, 10.14], [1.55, 3.06, 10.11], [6.2, 2.49, 10.99], [6.2, 0.59, 11.0], [3.1, 4.96, 12.79], [3.1, 3.07, 12.79], [1.55, 2.48, 13.68], [1.55, 0.58, 13.68], [1.55, 4.96, 15.48], [1.55, 3.07, 15.48], [0.0, 2.48, 16.37], [0.0, 0.58, 16.37], [3.1, 4.96, 18.16], [3.1, 3.07, 18.16], [1.55, 2.48, 19.06], [1.55, 0.58, 19.06], [1.56, 4.97, 20.82], [1.55, 3.07, 20.85], [6.2, 2.49, 21.71], [0.0, 0.6, 21.71], [3.1, 4.94, 23.47], [3.1, 3.05, 23.49], [1.57, 2.45, 24.36], [1.54, 0.58, 24.45], [3.1, 9.81, 7.67], [3.1, 8.06, 7.47], [1.55, 7.48, 8.24], [1.55, 5.58, 8.3], [1.55, 9.92, 10.14], [1.55, 8.04, 10.11], [6.2, 7.46, 10.99], [6.2, 5.56, 11.0], [3.1, 9.94, 12.79], [3.1, 8.04, 12.79], [1.55, 7.45, 13.68], [1.55, 5.55, 13.68], [1.55, 9.94, 15.48], [1.55, 8.04, 15.48], [0.0, 7.45, 16.37], [0.0, 5.55, 16.37], [3.1, 9.94, 18.16], [3.1, 8.04, 18.16], [1.55, 7.45, 19.06], [1.55, 5.55, 19.06], [1.55, 9.93, 20.83], [1.56, 8.04, 20.87], [0.0, 7.44, 21.72], [6.2, 5.55, 21.71], [3.1, 9.94, 23.48], [3.11, 8.04, 23.62], [1.52, 7.37, 24.48], [1.56, 5.48, 24.44], [3.1, 14.78, 7.67], [3.1, 13.03, 7.47], [1.55, 12.45, 8.24], [1.55, 10.55, 8.3], [1.55, 14.89, 10.14], [1.55, 13.01, 10.11], [6.2, 12.43, 10.99], [6.2, 10.53, 11.0], [3.1, 14.91, 12.79], [3.1, 13.01, 12.79], [1.55, 12.42, 13.68], [1.55, 10.52, 13.68], [1.55, 14.91, 15.48], [1.55, 13.01, 15.48], [0.0, 12.42, 16.37], [0.0, 10.52, 16.37], [3.1, 14.91, 18.16], [3.1, 13.01, 18.16], [1.55, 12.42, 19.06], [1.55, 10.52, 19.06], [1.56, 14.9, 20.83], [1.55, 13.0, 20.87], [0.0, 12.4, 21.75], [0.0, 10.51, 21.76], [3.11, 14.89, 23.58], [3.1, 13.0, 23.55], [1.58, 12.38, 24.46], [1.55, 10.49, 24.44], [6.2, 4.84, 7.67], [6.2, 3.09, 7.47], [4.65, 2.5, 8.24], [4.65, 0.6, 8.3], [4.65, 4.95, 10.14], [4.65, 3.06, 10.11], [3.1, 2.49, 10.99], [3.1, 0.59, 11.0], [6.2, 4.96, 12.79], [6.2, 3.07, 12.79], [4.65, 2.48, 13.68], [4.65, 0.58, 13.68], [4.65, 4.96, 15.48], [4.65, 3.07, 15.48], [3.1, 2.48, 16.37], [3.1, 0.58, 16.37], [6.2, 4.96, 18.16], [6.2, 3.07, 18.16], [4.65, 2.48, 19.06], [4.65, 0.58, 19.06], [4.65, 4.97, 20.82], [4.65, 3.07, 20.85], [3.1, 2.44, 21.7], [3.1, 0.55, 21.76], [0.0, 4.99, 23.47], [6.2, 3.09, 23.55], [4.63, 2.45, 24.38], [4.67, 0.58, 24.44], [6.2, 9.81, 7.67], [6.2, 8.06, 7.47], [4.65, 7.48, 8.24], [4.65, 5.58, 8.3], [4.65, 9.92, 10.14], [4.65, 8.04, 10.11], [3.1, 7.46, 10.99], [3.1, 5.56, 11.0], [6.2, 9.94, 12.79], [6.2, 8.04, 12.79], [4.65, 7.45, 13.68], [4.65, 5.55, 13.68], [4.65, 9.94, 15.48], [4.65, 8.04, 15.48], [3.1, 7.45, 16.37], [3.1, 5.55, 16.37], [6.2, 9.94, 18.16], [6.2, 8.04, 18.16], [4.65, 7.45, 19.06], [4.65, 5.55, 19.06], [4.66, 9.94, 20.83], [4.65, 8.04, 20.87], [3.1, 7.46, 21.76], [3.1, 5.56, 21.73], [0.01, 9.88, 23.53], [0.01, 7.99, 23.54], [4.7, 7.38, 24.49], [4.64, 5.49, 24.43], [6.2, 14.78, 7.67], [6.2, 13.03, 7.47], [4.65, 12.45, 8.24], [4.65, 10.55, 8.3], [4.65, 14.89, 10.14], [4.65, 13.01, 10.11], [3.1, 12.43, 10.99], [3.1, 10.53, 11.0], [6.2, 14.91, 12.79], [6.2, 13.01, 12.79], [4.65, 12.42, 13.68], [4.65, 10.52, 13.68], [4.65, 14.91, 15.48], [4.65, 13.01, 15.48], [3.1, 12.42, 16.37], [3.1, 10.52, 16.37], [6.2, 14.91, 18.16], [6.2, 13.01, 18.16], [4.65, 12.42, 19.06], [4.65, 10.52, 19.06], [4.65, 14.9, 20.83], [4.66, 13.0, 20.87], [3.1, 12.42, 21.73], [3.1, 10.52, 21.72], [0.0, 0.01, 23.45], [0.0, 13.03, 23.58], [4.63, 12.38, 24.45], [4.66, 10.49, 24.44], [1.79, 0.2, 35.73], [2.86, 2.07, 32.88], [1.97, 0.23, 30.09], [0.02, 14.74, 26.38], [1.79, 3.93, 35.73], [2.86, 5.8, 32.88], [1.96, 4.06, 29.75], [0.01, 4.23, 26.42], [4.89, 2.06, 35.73], [5.96, 3.93, 32.88], [5.38, 2.17, 29.5], [3.07, 1.44, 26.91], [1.79, 7.66, 35.73], [2.86, 9.53, 32.88], [2.24, 7.68, 29.79], [0.01, 7.52, 27.73], [4.89, 5.79, 35.73], [5.96, 7.66, 32.88], [5.06, 5.65, 30.0], [3.18, 5.28, 26.55], [1.79, 11.39, 35.73], [2.86, 13.25, 32.88], [1.89, 11.13, 29.89], [0.0, 10.71, 26.63], [4.89, 9.52, 35.73], [5.96, 11.39, 32.88], [4.93, 9.75, 29.98], [3.1, 9.44, 26.4], [4.89, 13.25, 35.73], [5.96, 0.2, 32.88], [5.23, 13.37, 29.76], [3.06, 12.87, 27.66]], "relaxed_positions_A": [[3.1, 4.84, 7.67], [3.1, 3.09, 7.47], [1.55, 2.5, 8.24], [1.55, 0.6, 8.3], [1.55, 4.95, 10.14], [1.55, 3.06, 10.11], [6.2, 2.49, 10.99], [6.2, 0.59, 11.0], [3.1, 4.96, 12.79], [3.1, 3.07, 12.79], [1.55, 2.48, 13.68], [1.55, 0.58, 13.68], [1.55, 4.96, 15.48], [1.55, 3.07, 15.48], [0.0, 2.48, 16.37], [0.0, 0.58, 16.37], [3.1, 4.96, 18.16], [3.1, 3.07, 18.16], [1.55, 2.48, 19.06], [1.55, 0.58, 19.06], [1.56, 4.97, 20.84], [1.55, 3.07, 20.84], [6.2, 2.5, 21.74], [0.0, 0.6, 21.72], [3.1, 4.93, 23.49], [3.1, 3.05, 23.46], [1.57, 2.48, 24.38], [1.55, 0.6, 24.48], [3.1, 9.81, 7.67], [3.1, 8.06, 7.47], [1.55, 7.48, 8.24], [1.55, 5.58, 8.3], [1.55, 9.92, 10.14], [1.55, 8.04, 10.11], [6.2, 7.46, 10.99], [6.2, 5.56, 11.0], [3.1, 9.94, 12.79], [3.1, 8.04, 12.79], [1.55, 7.45, 13.68], [1.55, 5.55, 13.68], [1.55, 9.94, 15.48], [1.55, 8.04, 15.48], [0.0, 7.45, 16.37], [0.0, 5.55, 16.37], [3.1, 9.94, 18.16], [3.1, 8.04, 18.16], [1.55, 7.45, 19.06], [1.55, 5.55, 19.06], [1.55, 9.94, 20.85], [1.56, 8.04, 20.86], [-0.0, 7.44, 21.74], [6.2, 5.55, 21.72], [3.1, 9.97, 23.52], [3.1, 8.05, 23.61], [1.52, 7.38, 24.49], [1.56, 5.48, 24.44], [3.1, 14.78, 7.67], [3.1, 13.03, 7.47], [1.55, 12.45, 8.24], [1.55, 10.55, 8.3], [1.55, 14.89, 10.14], [1.55, 13.01, 10.11], [6.2, 12.43, 10.99], [6.2, 10.53, 11.0], [3.1, 14.91, 12.79], [3.1, 13.01, 12.79], [1.55, 12.42, 13.68], [1.55, 10.52, 13.68], [1.55, 14.91, 15.48], [1.55, 13.01, 15.48], [0.0, 12.42, 16.37], [0.0, 10.52, 16.37], [3.1, 14.91, 18.16], [3.1, 13.01, 18.16], [1.55, 12.42, 19.06], [1.55, 10.52, 19.06], [1.55, 14.9, 20.85], [1.54, 13.0, 20.86], [0.0, 12.42, 21.78], [-0.0, 10.52, 21.77], [3.1, 14.89, 23.59], [3.1, 13.0, 23.54], [1.58, 12.4, 24.49], [1.55, 10.5, 24.48], [6.2, 4.84, 7.67], [6.2, 3.09, 7.47], [4.65, 2.5, 8.24], [4.65, 0.6, 8.3], [4.65, 4.95, 10.14], [4.65, 3.06, 10.11], [3.1, 2.49, 10.99], [3.1, 0.59, 11.0], [6.2, 4.96, 12.79], [6.2, 3.07, 12.79], [4.65, 2.48, 13.68], [4.65, 0.58, 13.68], [4.65, 4.96, 15.48], [4.65, 3.07, 15.48], [3.1, 2.48, 16.37], [3.1, 0.58, 16.37], [6.2, 4.96, 18.16], [6.2, 3.07, 18.16], [4.65, 2.48, 19.06], [4.65, 0.58, 19.06], [4.65, 4.97, 20.84], [4.65, 3.07, 20.84], [3.1, 2.44, 21.7], [3.1, 0.55, 21.76], [-0.0, 5.0, 23.51], [6.2, 3.1, 23.55], [4.63, 2.46, 24.38], [4.66, 0.59, 24.46], [6.2, 9.81, 7.67], [6.2, 8.06, 7.47], [4.65, 7.48, 8.24], [4.65, 5.58, 8.3], [4.65, 9.92, 10.14], [4.65, 8.04, 10.11], [3.1, 7.46, 10.99], [3.1, 5.56, 11.0], [6.2, 9.94, 12.79], [6.2, 8.04, 12.79], [4.65, 7.45, 13.68], [4.65, 5.55, 13.68], [4.65, 9.94, 15.48], [4.65, 8.04, 15.48], [3.1, 7.45, 16.37], [3.1, 5.55, 16.37], [6.2, 9.94, 18.16], [6.2, 8.04, 18.16], [4.65, 7.45, 19.06], [4.65, 5.55, 19.06], [4.66, 9.94, 20.85], [4.65, 8.04, 20.86], [3.1, 7.47, 21.78], [3.1, 5.57, 21.73], [0.0, 9.88, 23.57], [-0.0, 7.98, 23.53], [4.68, 7.39, 24.5], [4.64, 5.48, 24.45], [6.2, 14.78, 7.67], [6.2, 13.03, 7.47], [4.65, 12.45, 8.24], [4.65, 10.55, 8.3], [4.65, 14.89, 10.14], [4.65, 13.01, 10.11], [3.1, 12.43, 10.99], [3.1, 10.53, 11.0], [6.2, 14.91, 12.79], [6.2, 13.01, 12.79], [4.65, 12.42, 13.68], [4.65, 10.52, 13.68], [4.65, 14.91, 15.48], [4.65, 13.01, 15.48], [3.1, 12.42, 16.37], [3.1, 10.52, 16.37], [6.2, 14.91, 18.16], [6.2, 13.01, 18.16], [4.65, 12.42, 19.06], [4.65, 10.52, 19.06], [4.65, 14.9, 20.85], [4.66, 13.0, 20.86], [3.1, 12.42, 21.75], [3.1, 10.53, 21.73], [0.0, 0.04, 23.5], [0.0, 13.05, 23.59], [4.62, 12.41, 24.48], [4.65, 10.5, 24.47], [-0.13, -0.03, 35.91], [0.94, 1.84, 33.07], [1.76, 0.19, 30.08], [-0.02, 14.54, 26.44], [-0.13, 3.7, 35.91], [0.94, 5.57, 33.07], [1.82, 3.79, 30.03], [-0.0, 4.1, 26.51], [2.97, 1.83, 35.91], [4.04, 3.7, 33.07], [4.99, 2.03, 29.75], [3.05, 1.3, 26.78], [-0.13, 7.43, 35.91], [0.94, 9.3, 33.07], [2.0, 7.54, 30.02], [0.03, 7.51, 27.57], [2.97, 5.56, 35.91], [4.04, 7.43, 33.07], [4.92, 5.68, 30.04], [3.11, 5.36, 26.55], [-0.13, 11.16, 35.91], [0.94, 13.02, 33.07], [1.81, 11.2, 29.98], [-0.06, 10.76, 26.64], [2.97, 9.29, 35.91], [4.04, 11.16, 33.07], [4.86, 9.56, 30.1], [3.05, 9.29, 26.49], [2.97, 13.02, 35.91], [4.04, -0.03, 33.07], [5.06, 13.25, 30.01], [3.11, 12.82, 27.57]], "largest_force_eV_per_A": 0.071}, "notes_on_the_results": {"warnings": ["Alone, the slab of La has rearranged, moving an atom of La by 2.0 Å. Its bare levels are that slab's, and the work is measured against it."]}, "run_times": ["structure search with the learned potential PET-MAD and D3 (200 atoms): 422 s on 16 vCPUs (AMD EPYC).", "r²SCAN+rVV10 potentials and edges of a bulk crystal in our DFT code (4 atoms): 4 s on 16 vCPUs (AMD EPYC).", "HSE06 band edges of a bulk crystal in our DFT code (4 atoms): 8 s on 16 vCPUs (Intel Xeon).", "r²SCAN+rVV10 relaxation of a slab in our DFT code, 3 runs (168 to 200 atoms): 91 to 2,525 s each on 16 vCPUs (AMD EPYC).", "r²SCAN+rVV10 single point of a slab in our DFT code, 2 runs (168 to 200 atoms): 71 to 207 s each on 16 vCPUs (AMD EPYC).", "r²SCAN+rVV10 relaxation of a slab in our DFT code (32 atoms): 646 s on 16 vCPUs (AMD EPYC).", "r²SCAN+rVV10 single point of a slab in our DFT code (32 atoms): 118 s on 16 vCPUs (AMD EPYC)."]}